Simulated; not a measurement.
{"formula": "NiGaCr4Se8", "space_group": "F-43m", "property": "phonon spectrum", "method": {"name": "harmonic phonons by finite displacements in r²SCAN", "program": "The DFT code for the forces and phonopy 4.13 for the interpolation, with our own scripts for the force constants and sums", "known_error": "In our tests of r²SCAN on magnetic insulators, mostly with a U, the highest optical frequency at Γ, without any longitudinal shift, was typically 1% from the measured one and at worst 35% (17 crystals), and the entropy, which lacks the spins' part, up to 22% too low (4)."}, "notes": ["The force constants are from frozen waves at 4 distinct wavevectors, on a superlattice that is at least 14 Å across.", "Its magnetic state has less symmetry than its space group, as has any distortion that comes with it, which can split modes, and where it makes two kinds of one named point, the softer is listed.", "The sums over the modes are given whether or not the crystal survives to each temperature, and leave out anharmonicity, thermal expansion and the spins' part.", "An instability between the calculated wavevectors could be missed, as could a weak one to a uniform strain.", "The Debye temperature is that of a Debye spectrum with the same mean frequency, and can lie far from the usual one, which rests on the sound waves.", "The dispersion's lines are in the reciprocal axes of the conventional cell, and run from Γ up to the wave that doubles the primitive cell. A point with * is interpolated, which is least sure for the lowest branches, and can make a real mode imaginary. The moments make some equivalent directions unlike. Each line is only one of those, and its indices don't say which. Without the LO–TO splitting, its longitudinal modes may be too low at ζ = 0, and any interpolated point is less sure.", "The remaining notes are on the crystal's structure and ground state.", "r²SCAN's large moments can open a gap in a chalcogenide or pnictide of Fe, Co or Ni that is really a metal, as FeSe is, though a real gap may also be over twice as wide.", "r²SCAN can choose the wrong magnetic order, or give one to a crystal that really has none."], "caution": "Some of these results are doubtful; see the notes after them.", "structure": {"cell": {"a": 10.452}, "sites": [["Ni", "4a", 0, 0, 0], ["Ga", "4c", 0.25, 0.25, 0.25], ["Cr", "16e", 0.6301, 0.6301, 0.6301], ["Se", "16e", 0.3843, 0.3843, 0.3843], ["Se", "16e", 0.8699, 0.8699, 0.8699]], "relaxed_in": "r²SCAN", "starting_structure": "a guess, made by putting other elements into another crystal's structure, and relaxing or resizing it with learned potentials"}, "values": {"has_imaginary_modes": false, "highest_frequency_cm-1": 298, "optical_frequencies_at_gamma_cm-1": [91, 91, 100, 100, 100, 100, 110, 114, 114, 140, 143, 144, 144, 152, 154, 154, 174, 181, 181, 200, 210, 210, 211, 222, 228, 234, 234, 234, 236, 242, 245, 245, 263, 263, 271, 281, 289, 289, 298], "frequencies_at_zone_boundary_cm-1": {"L": [55, 57, 75, 76, 92, 93, 93, 111, 114, 119, 125, 125, 134, 145, 146, 152, 153, 155, 158, 160, 173, 174, 184, 202, 203, 208, 224, 228, 232, 236, 236, 238, 246, 250, 251, 260, 265, 271, 274, 277, 283, 296], "X": [62, 72, 72, 80, 98, 105, 107, 115, 121, 123, 125, 128, 133, 143, 144, 146, 147, 152, 152, 152, 170, 173, 181, 195, 196, 214, 227, 229, 233, 234, 239, 248, 248, 251, 252, 259, 267, 270, 273, 275, 278, 285]}, "dispersion_cm-1": {"(ζ, 0, 0)": {"ζ = 0": [0, 0, 0, 91, 91, 100, 100, 100, 100, 110, 114, 114, 140, 143, 145, 145, 152, 154, 154, 174, 181, 181, 200, 210, 210, 211, 222, 228, 234, 234, 234, 236, 242, 245, 245, 263, 263, 271, 281, 289, 289, 298], "ζ = 1/2*": [39, 42, 71, 89, 91, 95, 102, 105, 106, 109, 116, 122, 139, 146, 148, 152, 152, 153, 157, 170, 172, 173, 188, 201, 201, 214, 224, 228, 233, 233, 238, 243, 245, 246, 247, 261, 266, 271, 278, 283, 284, 292], "ζ = 1": [62, 72, 72, 80, 98, 105, 107, 115, 121, 123, 125, 128, 133, 143, 144, 146, 147, 152, 152, 152, 170, 173, 181, 195, 196, 214, 227, 229, 233, 234, 239, 248, 248, 251, 252, 259, 267, 270, 273, 275, 278, 285]}, "(ζ, ζ, 0)": {"ζ = 0": [0, 0, 0, 91, 91, 100, 100, 100, 100, 110, 114, 114, 140, 143, 145, 145, 152, 154, 154, 174, 181, 181, 200, 210, 210, 211, 222, 228, 234, 234, 234, 236, 242, 245, 245, 263, 263, 271, 281, 289, 289, 298], "ζ = 1/2*": [53, 56, 81, 88, 90, 96, 99, 105, 106, 111, 112, 138, 141, 146, 147, 152, 152, 153, 161, 161, 165, 173, 186, 199, 203, 209, 224, 230, 233, 235, 237, 239, 246, 249, 251, 258, 265, 274, 274, 278, 285, 289], "ζ = 1": [68, 68, 76, 76, 101, 103, 109, 109, 119, 119, 123, 123, 127, 133, 150, 150, 150, 154, 154, 160, 171, 171, 190, 192, 207, 207, 226, 232, 233, 233, 239, 247, 248, 248, 251, 259, 259, 276, 276, 276, 277, 280]}, "(ζ, ζ, ζ)": {"ζ = 0": [0, 0, 0, 91, 91, 100, 100, 100, 100, 110, 114, 114, 140, 143, 145, 145, 152, 154, 154, 174, 181, 181, 200, 210, 210, 211, 222, 228, 234, 234, 234, 236, 242, 245, 245, 263, 263, 271, 281, 289, 289, 298], "ζ = 1/4*": [33, 34, 65, 88, 91, 94, 96, 98, 105, 115, 116, 119, 143, 145, 148, 150, 153, 155, 156, 167, 175, 177, 193, 201, 207, 209, 224, 229, 233, 235, 235, 241, 242, 246, 247, 261, 264, 273, 279, 282, 286, 296], "ζ = 1/2": [55, 57, 75, 76, 92, 93, 93, 111, 114, 119, 125, 125, 134, 145, 146, 152, 153, 155, 158, 160, 173, 174, 184, 202, 203, 208, 224, 228, 232, 236, 236, 238, 246, 250, 251, 260, 265, 271, 274, 277, 283, 296]}}, "density_of_states": {"bin_width_cm-1": 20, "percent_of_modes": [0, 1, 2, 4, 9, 9, 6, 16, 6, 4, 5, 13, 9, 12, 4]}, "mean_frequency_cm-1": 180, "mean_frequency_by_element_cm-1": {"Ni": 161, "Ga": 169, "Cr": 220, "Se": 163}, "debye_temperature_of_the_mean_frequency_K": 345, "widest_gap_cm-1": 0, "zero_point_energy_meV_per_atom": 33.4, "vibrational_free_energy_meV_per_atom": {"50 K": 33, "100 K": 30, "200 K": 13, "298 K": -15, "600 K": -143, "1000 K": -372}, "vibrational_entropy_J_per_K_mol_atoms": {"50 K": 2.7, "100 K": 9.8, "200 K": 22.6, "298 K": 31.6, "600 K": 48.4, "1000 K": 61.0}, "isochoric_heat_capacity_J_per_K_mol_atoms": {"50 K": 6.0, "100 K": 14.8, "200 K": 21.4, "298 K": 23.3, "600 K": 24.5, "1000 K": 24.8}, "isochoric_specific_heat_at_298_K_J_per_g_K": 0.336, "mean_on_site_force_constant_N_per_m": {"Ni": 101, "Ga": 135, "Cr": 163, "Se": 141}, "rms_displacement_along_one_axis_at_298_K_Å": {"Ni": 0.094, "Ga": 0.086, "Cr": 0.082, "Se": 0.083}, "rms_displacement_along_one_axis_at_0_K_Å": {"Ni": 0.046, "Ga": 0.042, "Cr": 0.043, "Se": 0.04}}, "ground_state": {"method": "r²SCAN", "program": "dft", "energy_above_hull_meV_per_atom": 1, "magnetic_order": "antiferromagnetic"}, "notes_on_the_results": {"notes": ["No Born charges could be had, so the LO–TO splitting is left out near Γ, and the top of each band of modes may be too low. So may the highest frequency, and any gap between the bands may be too wide or not be real.", "The zone's boundary is listed only where a wave doubles the cell. The softest mode there has 67% of its kinetic energy on Se and 24% on Cr, and moves the atoms mostly across the wavevector.", "The spectrum has no gap wider than 6 cm⁻¹.", "The forces are those of its calculated antiferromagnetic order at 0 K.", "The remaining notes are on the crystal's structure and ground state.", "In its magnetic order, a distortion strains the crystal by up to 1.8% and shifts atoms by up to 0.07 Å, which is averaged out in the structure that is given."]}, "run_times": {"this_property": ["r²SCAN single point, 60 runs (spin-polarised): from 51 s (28 atoms, 108 k-points) to 8.6 min (56 atoms, 54 k-points) on 16 vCPUs (AMD EPYC), summing to 3.8 h.", "PBEsol+U single point, 7 runs (28 atoms, spin-polarised): from 29 s to 83 s (both of those: 3×3×3 k-mesh) on 4 vCPUs (AMD EPYC), summing to 6.4 min.", "PBEsol+U search for the lowest filling of the orbitals (28 atoms, 4 k-points, spin-polarised, light settings): 77 s on 16 vCPUs (AMD EPYC).", "PBEsol+U relaxation (28 atoms, 36 k-points, spin-polarised, 5 steps): 21 s on 16 vCPUs (AMD EPYC).", "PBEsol+U single point with band energies, 2 runs (28 atoms, 64 k-points, spin-polarised): 39 s (bands at 13 k-points) and 61 s (bands at 43 k-points) on 16 vCPUs (AMD EPYC).", "PBEsol+U DFPT permittivity and Born charges with their ground state (28 atoms, 64 k-points, 240-point k-mesh for the field's response in a reduced basis, spin-polarised): 36 min on 32 vCPUs (Intel Xeon).", "PBEsol+U DFPT permittivity and Born charges with their ground state, out of memory (28 atoms, 256 k-points, spin-polarised): 66 s on 32 vCPUs (AMD EPYC).", "phonopy, phonon spectrum and thermal properties from given force constants (14 atoms): 3 s on 4 vCPUs (Intel Xeon).", "phonopy, phonon density of states from given force constants (14 atoms): 2 s on 4 vCPUs (Intel Xeon).", "phonopy, phonon dispersion from given force constants (14 atoms): 2 s on 4 vCPUs (Intel Xeon).", "Together these used 82 vCPU-hours."]}}